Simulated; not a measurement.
{"formula": "BiGaCl4", "space_group": "C2/c", "property": "band gap", "method": {"name": "HSE06, without phonons or spin–orbit coupling, but for the values that name the coupling", "program": "dft", "known_error": "In our tests on 56 compounds of Tl, Pb or Bi, HSE06 without spin–orbit coupling missed the measured gap by 0.5 eV on average, and was usually too wide."}, "notes": ["The change that spin–orbit coupling makes to the gap is from HSE06 made self-consistent with it.", "In our tests on 16 gaps under 4 eV, HSE06 with the coupling was 0.2 eV narrower than measured on average, and it can be 1 eV narrower in an ionic crystal.", "Coordinates of k are in the reciprocal axes of the conventional cell."], "values": {"band_gap_eV": 3.5, "gap_type": "indirect", "valence_top_at": "Γ", "conduction_bottom_at": "zone-boundary point k = (0, 1, 0)", "least_direct_gap_eV": 3.64, "least_direct_gap_at": "zone-boundary point k = (0, 1, 0)", "band_gap_with_spin_orbit_eV": 2.66, "least_direct_gap_with_spin_orbit_eV": 2.81}, "structure": {"cell": {"a": 7.603, "b": 17.119, "c": 6.53, "beta": 117.58}, "sites": [["Ga", "4e", 0, 0.191, 0.25], ["Bi", "4e", 0, 0.4284, 0.25], ["Cl", "8f", 0.2294, 0.4477, 0.7145], ["Cl", "8f", 0.2365, 0.3193, 0.228]], "relaxed_in": "r²SCAN+rVV10", "starting_structure": "a guess, made by putting other elements into a known structure and scaling its cell"}, "ground_state": {"method": "r²SCAN+rVV10", "program": "dft", "energy_above_hull_meV_per_atom": 170, "band_gap_eV": 2.99, "band_gap_with_spin_orbit_eV": 2.18, "magnetic_order": "none"}, "run_times": {"this_property": ["HSE06 single point (12 atoms, 24 k-points): 59 s on 16 vCPUs (Intel Xeon).", "HSE06 single point with band energies (12 atoms, 12 k-points, bands at 2 k-points): 50 s on 16 vCPUs (Intel Xeon).", "HSE06+SOC single point with band energies (12 atoms, 12 k-points, bands at 2 k-points): 13 min on 16 vCPUs (Intel Xeon).", "Together these used 3.9 vCPU-hours."]}}